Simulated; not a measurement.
{"formula": "BaMg3(P2O7)2", "space_group": "P2_1/c", "property": "Bader charges", "method": {"name": "r²SCAN, with Bader's analysis of the density", "program": "our DFT code", "known_error": "In our tests on over 100 crystals, our DFT code's and VASP's mean charges of an element differed by 0.01 e in the median, and by about 0.3 e at most, in perchlorates, where our DFT code's match a calculation with all the electrons."}, "notes": ["A Bader charge is not an oxidation state: in a salt it's usually smaller, and in an alloy it also counts how the atoms share the space.", "Our own script averages the atoms' charges, and gives any maximum of the density on a bond between two like atoms of a non-metal or metalloid to those atoms.", "The remaining notes are on the crystal's structure and ground state.", "The gap in r²SCAN is typically 20 to 30% too narrow, by our tests."], "structure": {"cell": {"a": 7.595, "b": 7.795, "c": 9.628, "beta": 112.9}, "sites": [["Ba", "2a", 0, 0, 0], ["Mg", "2b", 0.5, 0, 0], ["Mg", "4e", 0.3173, 0.1233, 0.4734], ["P", "4e", 0.1107, 0.0511, 0.6984], ["P", "4e", 0.3968, 0.7023, 0.1955], ["O", "4e", 0.091, 0.5145, 0.814], ["O", "4e", 0.1332, 0.1686, 0.5823], ["O", "4e", 0.1882, 0.635, 0.1763], ["O", "4e", 0.2374, 0.1121, 0.8595], ["O", "4e", 0.3601, 0.6274, 0.615], ["O", "4e", 0.4764, 0.5748, 0.1145], ["O", "4e", 0.4961, 0.2069, 0.1343]], "relaxed_in": "r²SCAN", "starting_structure": "a guess, made by putting other elements into another crystal's structure, and relaxing or resizing it with learned potentials"}, "values": {"mean_charges_e": {"Ba": 1.7, "Mg": 1.79, "P": 3.88, "O": -1.61}, "mean_basin_volumes_Å3": {"Ba": 23.8, "Mg": 4.8, "P": 2.8, "O": 15.2}}, "ground_state": {"method": "r²SCAN", "program": "our DFT code", "energy_above_hull_meV_per_atom": 0, "magnetic_order": "none"}, "run_times": {"this_property": ["Our DFT code, r²SCAN single point with Bader charges (44 atoms, 80 k-points): 39 s on 16 vCPUs (AMD EPYC)."]}}